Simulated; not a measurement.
{"material": "I4₁/amd ZrSiO₄(110) on C2/m In₂Ge₂O₇(110)", "family": "junctions of semiconductors and insulators", "design": {"substrate": "In2Ge2O7", "film": "ZrSiO4", "fit": 1}, "method": "One abrupt interface between two stoichiometric slabs in vacuum, at 0 K, with the film strained to the substrate. Indices are on the axes of each space group's standard setting. Each crystal was relaxed beforehand in r²SCAN+rVV10 in VASP. The learned potential PET-MAD ranked its faces and endings, and with D3 chose the arrangement, and but for magnetic metals and some other magnets set the film's thinning and inner displacements and each slab's far face, which DFT holds as they are. r²SCAN+rVV10 in our DFT code (PAW, 480 eV, dipole correction) relaxed up to 6 Å on each side of the interface, and the same atoms of each slab alone, for up to three pairs of endings. The values are those of the pair with the highest work of separation less the cost of its two cuts, which is the potential's less what the bare slabs gain in DFT. Band edges are those of the unstrained bulk crystals in HSE06, plus any spin–orbit shift from r²SCAN in VASP, lined up by the atoms' potentials in each slab's middle, and followed to the interface along any field there.", "check_against_measurements": {"summary": "The valence offsets were compared with published measurements on 103 pairs, whatever face was measured, and the conduction offsets on 40, many of them derived from measured gaps. They were 0.91 and 0.93 eV off (root mean square). Half of the valence offsets were within 0.38 eV, but 19 missed by over 1 eV, and the worst by 3.9 eV. Sorted afterwards, those with a face that is said to be made neutral by a partly filled plane, or with a warning of a field, did no better than predicting no change, and those with a gap of over 6 eV were about 1.2 eV off. The work and the dipole are unchecked. About a fifth of the library was added after this comparison: most of its magnets, ordered alloys and semimetals, every crystal of over 24 atoms, and those with Pr, Nd or a noble gas.", "properties": {"valence offset": {"bar": "missed, with a mean error in a change of 0.92 eV, against a bar of 0.35 and 1.76 for predicting no change", "least_change_taken_as_resolved": "0.95 eV"}, "conduction offset": {"bar": "missed, with a mean error in a change of 0.70 eV, against a bar of 0.35 and 1.42 for predicting no change", "least_change_taken_as_resolved": "0.95 eV"}}}, "warnings": ["Nothing tests how far the two crystals would react in time, or whether this interface could be grown. Other faces, endings or oxygen contents can give very different values."], "caution": "Some of these results are doubtful; see the notes after them.", "substrate": {"formula": "In2Ge2O7", "space_group": "C2/m", "lattice_lengths_A": [6.693, 8.808, 4.938], "face": "(110)", "cells_in_the_ending": 1, "outer_planes_before_relaxing": "O₂, In at 0.5 Å, Ge at 0.9 Å, O at 1.8 Å", "on_the_relaxed_bare_face": "each element's outermost atom lies at a depth of 0.0 Å for O, 0.8 Å for In and 1.0 Å for Ge", "hse06_gap_eV": 3.88, "r2scan_rvv10_gap_without_spin_orbit_coupling_eV": 2.72, "spin_orbit_coupling_included": true, "bare_ionisation_energy_eV": 8.88, "bare_electron_affinity_eV": 5.0}, "film": {"formula": "ZrSiO4", "space_group": "I4_1/amd", "lattice_lengths_A": [6.605, 6.605, 5.99], "face": "(110)", "cells_in_the_ending": 1, "outer_planes_before_relaxing": "O₂, ZrSi at 0.9 Å, O₂ at 1.7 Å, O₂ at 2.3 Å", "on_the_relaxed_bare_face": "each element's outermost atom lies at a depth of 0.0 Å for O, 0.8 Å for Si and 1.0 Å for Zr", "note": "The lattice lengths are the unstrained crystal's, and the bare levels the strained film's.", "hse06_gap_eV": 6.49, "r2scan_rvv10_gap_without_spin_orbit_coupling_eV": 5.27, "spin_orbit_coupling_included": true, "bare_ionisation_energy_eV": 9.25, "bare_electron_affinity_eV": 2.76}, "fit": "2 cells of ZrSiO₄(110) on 2 of In₂Ge₂O₇(110), with [1-11] along [1-10], in 54.2 Å² and 184 atoms; the film is strained by +0.6% and −3.8% in the plane and +2.2% along its normal", "values": {"valence_offset_eV": 0.27, "conduction_offset_eV": 2.89, "work_of_separation_J_per_m2": 1.39, "shortest_distance_across_A": 2.03, "interface_dipole_eV": 0.64, "alignment": "staggered (type II), with the lower conduction edge in In₂Ge₂O₇ and the higher valence edge in ZrSiO₄"}, "standard_errors": {}, "definitions": {"valence_offset_eV": "The film's valence edge less the substrate's.", "conduction_offset_eV": "The film's conduction edge less the substrate's.", "work_of_separation_J_per_m2": "The energy to part the interface into two relaxed slabs, with the film still strained.", "shortest_distance_across_A": "The shortest distance between an atom of the substrate and one of the film.", "interface_dipole_eV": "How far joining raises the film's levels against the substrate's, from where a common vacuum level puts them."}, "search": ["the learned potential PET-MAD, with D3's dispersion, relaxed 32 placings, and has a work of separation of 1.38 J/m² for this one", "In₂Ge₂O₇ ends, before relaxing and in one cell of its face, in O₂, In at 0.5 Å, Ge at 0.9 Å, O at 1.8 Å", "ZrSiO₄ ends, before relaxing and in one cell of its face, in O₂, ZrSi at 0.9 Å, O₂ at 1.7 Å, O₂ at 2.3 Å"], "other_endings": [], "bonding": "shortest distance across 2.03 Å (O–In, the film's atom first); contacts within 1.17 times their covalent radii and 0.7 Å of both atoms' shortest: O–In 5.5 per nm² at 2.03–2.26 Å, Zr–O 7.4 per nm² at 2.11–2.59 Å", "structure": {"cell_A": [[-0.714, 5.485, 0.0], [-9.877, 0.0, 0.0], [0.0, 0.0, 53.76]], "symbols": "O O In Ge O O O Ge In O O O O In Ge O O O Ge In O O O O In Ge O O O Ge In O O O O In Ge O O O Ge In O O O O In Ge O O O Ge In O O O O In Ge O O O Ge In O O O O In Ge O O O Ge In O O O O In Ge O O O Ge In O O O O Zr Si O O O O Zr Si O O O O Zr Si O O O O Zr Si O O O O Zr Si O O O O Zr Si O O O O Zr Si O O O O Zr Si O O O O Zr Si O O O O Zr Si O O O O Zr Si O O O O Zr Si O O O O Zr Si O O O O Zr Si O O O O Zr Si O O O O Zr Si O O", "substrate_atoms": 88, "positions_from_the_learned_potential_A": [[-5.11, 2.61, 7.07], [-1.97, 0.14, 7.33], [-3.68, 3.89, 7.85], [-1.14, 1.52, 8.05], [-2.31, 2.59, 8.88], [-9.91, 0.96, 9.29], [-4.33, 4.07, 9.83], [-5.25, 5.36, 10.58], [-2.87, 2.87, 10.95], [-3.6, 0.97, 11.58], [-1.71, 4.68, 11.38], [-4.07, 3.91, 12.45], [-1.44, 2.07, 12.46], [-2.14, 0.14, 12.99], [-0.46, 3.22, 13.36], [-1.44, 4.42, 14.21], [-4.61, 2.31, 14.6], [-2.85, 0.2, 14.99], [-3.82, 1.39, 15.83], [-2.14, 4.48, 16.2], [-2.85, 2.55, 16.73], [-0.21, 0.71, 16.75], [-2.64, 0.01, 17.7], [-0.72, 3.66, 17.71], [-1.43, 1.73, 18.24], [-4.69, 4.81, 18.61], [-4.95, 0.53, 19.46], [-3.9, 3.9, 19.85], [-2.13, 1.78, 20.24], [-3.11, 2.98, 21.08], [-0.71, 0.58, 21.46], [-2.13, 4.14, 21.98], [-4.44, 2.3, 22.0], [-1.86, 1.55, 23.09], [-4.84, 5.2, 22.7], [-0.68, 3.35, 23.49], [-3.22, 0.71, 23.82], [-4.29, 1.82, 24.65], [-3.38, 4.92, 24.87], [-0.95, 4.26, 25.48], [-2.46, 4.74, 26.35], [-4.76, 2.31, 26.58], [-2.1, 0.56, 27.4], [-2.76, 3.21, 27.15], [-10.05, 2.61, 7.07], [-6.91, 0.14, 7.33], [-8.62, 3.89, 7.85], [-6.08, 1.52, 8.05], [-7.25, 2.59, 8.88], [-4.97, 0.96, 9.29], [-9.26, 4.07, 9.83], [-10.19, 5.36, 10.58], [-7.81, 2.87, 10.95], [-8.54, 0.97, 11.58], [-6.65, 4.68, 11.38], [-9.01, 3.91, 12.45], [-6.37, 2.07, 12.46], [-7.08, 0.14, 12.99], [-5.4, 3.22, 13.36], [-6.37, 4.42, 14.21], [-9.55, 2.31, 14.6], [-7.79, 0.2, 14.99], [-8.76, 1.39, 15.83], [-7.08, 4.48, 16.2], [-7.79, 2.55, 16.73], [-5.15, 0.71, 16.75], [-7.58, 0.01, 17.7], [-5.66, 3.66, 17.71], [-6.37, 1.73, 18.24], [-9.63, 4.81, 18.61], [-9.88, 0.53, 19.46], [-8.84, 3.9, 19.85], [-7.07, 1.78, 20.24], [-8.04, 2.98, 21.08], [-5.65, 0.58, 21.46], [-7.07, 4.14, 21.98], [-9.38, 2.3, 22.0], [-6.84, 1.54, 23.1], [-9.86, 5.27, 22.88], [-5.6, 3.31, 23.38], [-8.22, 0.84, 23.94], [-9.18, 2.07, 24.79], [-8.25, 4.99, 24.92], [-5.74, 3.83, 25.37], [-6.96, 4.81, 26.12], [-9.48, 3.23, 26.62], [-6.23, 0.8, 27.02], [-7.56, 3.58, 27.27], [-1.6, 3.65, 46.68], [-7.94, 3.18, 46.69], [-9.7, 3.42, 45.64], [-7.06, 2.04, 45.89], [-1.19, 5.2, 44.92], [-8.34, 1.63, 44.92], [-8.74, 4.49, 44.19], [-0.79, 2.35, 44.19], [-9.35, 0.67, 43.36], [-7.42, 4.79, 43.31], [-7.29, 0.55, 42.46], [-1.54, 0.8, 42.46], [-9.12, 2.17, 41.84], [-10.29, 4.66, 41.84], [-7.06, 2.05, 40.95], [-9.71, 3.42, 40.98], [-8.4, 3.69, 40.09], [-1.14, 3.15, 40.09], [-0.79, 0.4, 39.45], [-8.04, 0.94, 39.45], [-7.42, 4.79, 38.58], [-9.35, 0.67, 38.55], [-9.93, 1.93, 37.7], [-9.48, 4.91, 37.69], [-1.9, 3.54, 37.07], [-7.64, 3.29, 37.07], [-9.71, 3.42, 36.18], [-7.06, 2.04, 36.21], [-1.17, 5.06, 35.31], [-8.37, 1.77, 35.31], [-8.73, 4.52, 34.67], [-0.81, 2.31, 34.68], [-9.35, 0.67, 33.81], [-7.42, 4.79, 33.78], [-7.29, 0.55, 32.93], [-1.52, 0.79, 32.94], [-9.13, 2.16, 32.25], [-10.28, 4.65, 32.27], [-7.08, 2.05, 31.42], [-9.74, 3.4, 31.38], [-8.43, 3.72, 30.48], [-1.17, 3.13, 30.49], [-0.75, 0.43, 29.89], [-7.97, 1.03, 29.78], [-7.39, 4.83, 29.06], [-9.34, 0.72, 28.94], [-9.96, 2.02, 28.18], [-9.49, 4.97, 28.07], [-6.18, 0.91, 46.68], [-2.64, 0.44, 46.69], [-4.41, 0.67, 45.64], [-2.48, 4.79, 45.89], [-5.78, 2.46, 44.92], [-3.76, 4.38, 44.92], [-3.44, 1.75, 44.19], [-6.09, 5.09, 44.19], [-4.77, 3.42, 43.36], [-2.12, 2.05, 43.31], [-2.71, 3.29, 42.46], [-6.83, 3.54, 42.46], [-4.54, 4.91, 41.84], [-5.0, 1.92, 41.84], [-2.48, 4.79, 40.95], [-4.41, 0.67, 40.98], [-3.1, 0.94, 40.09], [-5.72, 0.4, 40.09], [-6.08, 3.15, 39.45], [-3.46, 3.69, 39.45], [-2.12, 2.05, 38.58], [-4.77, 3.42, 38.55], [-5.35, 4.67, 37.7], [-4.19, 2.17, 37.69], [-6.48, 0.79, 37.07], [-2.35, 0.55, 37.07], [-4.41, 0.68, 36.18], [-2.48, 4.79, 36.21], [-5.75, 2.31, 35.31], [-3.79, 4.52, 35.31], [-3.43, 1.77, 34.67], [-6.11, 5.06, 34.68], [-4.77, 3.42, 33.81], [-2.12, 2.05, 33.78], [-2.7, 3.3, 32.93], [-6.85, 3.53, 32.94], [-4.55, 4.91, 32.31], [-4.99, 1.92, 32.32], [-2.44, 4.79, 31.4], [-4.4, 0.68, 31.46], [-3.06, 0.94, 30.59], [-5.73, 0.45, 30.57], [-6.11, 3.29, 30.12], [-3.41, 3.73, 29.93], [-2.2, 1.94, 28.96], [-4.8, 3.42, 29.19], [-5.38, 4.48, 28.14], [-4.39, 1.96, 28.58]], "relaxed_positions_A": [[-5.11, 2.61, 7.07], [-1.97, 0.14, 7.33], [-3.68, 3.89, 7.85], [-1.14, 1.52, 8.05], [-2.31, 2.59, 8.88], [-9.91, 0.96, 9.29], [-4.33, 4.07, 9.83], [-5.25, 5.36, 10.58], [-2.87, 2.87, 10.95], [-3.6, 0.97, 11.58], [-1.71, 4.68, 11.38], [-4.07, 3.91, 12.45], [-1.44, 2.07, 12.46], [-2.14, 0.14, 12.99], [-0.46, 3.22, 13.36], [-1.44, 4.42, 14.21], [-4.61, 2.31, 14.6], [-2.85, 0.2, 14.99], [-3.82, 1.39, 15.83], [-2.14, 4.48, 16.2], [-2.85, 2.55, 16.73], [-0.21, 0.71, 16.75], [-2.64, 0.01, 17.7], [-0.72, 3.66, 17.71], [-1.43, 1.73, 18.24], [-4.69, 4.81, 18.61], [-4.95, 0.53, 19.46], [-3.9, 3.9, 19.85], [-2.13, 1.78, 20.24], [-3.11, 2.98, 21.08], [-0.71, 0.58, 21.46], [-2.13, 4.14, 21.98], [-4.44, 2.3, 22.0], [-1.86, 1.56, 23.08], [-4.83, 5.2, 22.69], [-0.68, 3.35, 23.49], [-3.21, 0.7, 23.81], [-4.27, 1.81, 24.64], [-3.35, 4.9, 24.84], [-0.94, 4.27, 25.47], [-2.45, 4.74, 26.33], [-4.74, 2.31, 26.57], [-2.11, 0.57, 27.37], [-2.75, 3.21, 27.13], [-10.05, 2.61, 7.07], [-6.91, 0.14, 7.33], [-8.62, 3.89, 7.85], [-6.08, 1.52, 8.05], [-7.25, 2.59, 8.88], [-4.97, 0.96, 9.29], [-9.26, 4.07, 9.83], [-10.19, 5.36, 10.58], [-7.81, 2.87, 10.95], [-8.54, 0.97, 11.58], [-6.65, 4.68, 11.38], [-9.01, 3.91, 12.45], [-6.37, 2.07, 12.46], [-7.08, 0.14, 12.99], [-5.4, 3.22, 13.36], [-6.37, 4.42, 14.21], [-9.55, 2.31, 14.6], [-7.79, 0.2, 14.99], [-8.76, 1.39, 15.83], [-7.08, 4.48, 16.2], [-7.79, 2.55, 16.73], [-5.15, 0.71, 16.75], [-7.58, 0.01, 17.7], [-5.66, 3.66, 17.71], [-6.37, 1.73, 18.24], [-9.63, 4.81, 18.61], [-9.88, 0.53, 19.46], [-8.84, 3.9, 19.85], [-7.07, 1.78, 20.24], [-8.04, 2.98, 21.08], [-5.65, 0.58, 21.46], [-7.07, 4.14, 21.98], [-9.38, 2.3, 22.0], [-6.84, 1.54, 23.09], [-9.85, 5.27, 22.87], [-5.6, 3.31, 23.39], [-8.21, 0.82, 23.95], [-9.18, 2.06, 24.79], [-8.22, 4.98, 24.91], [-5.72, 3.84, 25.38], [-6.95, 4.81, 26.12], [-9.47, 3.23, 26.62], [-6.22, 0.81, 26.99], [-7.55, 3.58, 27.26], [-1.59, 3.65, 46.69], [-7.93, 3.17, 46.69], [-9.7, 3.41, 45.64], [-7.05, 2.04, 45.89], [-1.19, 5.2, 44.92], [-8.34, 1.63, 44.92], [-8.73, 4.49, 44.2], [-0.79, 2.34, 44.19], [-9.34, 0.67, 43.37], [-7.41, 4.79, 43.31], [-7.28, 0.55, 42.46], [-1.53, 0.8, 42.46], [-9.12, 2.17, 41.85], [-10.29, 4.66, 41.85], [-7.05, 2.04, 40.96], [-9.7, 3.41, 40.99], [-8.39, 3.68, 40.09], [-1.14, 3.14, 40.09], [-0.78, 0.4, 39.45], [-8.03, 0.94, 39.45], [-7.41, 4.78, 38.58], [-9.35, 0.67, 38.55], [-9.93, 1.92, 37.7], [-9.48, 4.91, 37.7], [-1.89, 3.53, 37.07], [-7.64, 3.29, 37.07], [-9.7, 3.41, 36.18], [-7.06, 2.04, 36.21], [-1.16, 5.05, 35.32], [-8.37, 1.77, 35.32], [-8.73, 4.51, 34.68], [-0.81, 2.31, 34.68], [-9.35, 0.67, 33.81], [-7.41, 4.78, 33.78], [-7.29, 0.55, 32.93], [-1.52, 0.79, 32.94], [-9.13, 2.15, 32.24], [-10.28, 4.65, 32.27], [-7.08, 2.04, 31.43], [-9.73, 3.4, 31.38], [-8.43, 3.71, 30.48], [-1.17, 3.12, 30.49], [-0.75, 0.42, 29.88], [-7.97, 1.02, 29.77], [-7.39, 4.83, 29.07], [-9.34, 0.71, 28.94], [-9.96, 2.02, 28.18], [-9.49, 4.97, 28.06], [-6.17, 0.91, 46.69], [-2.64, 0.43, 46.69], [-4.4, 0.67, 45.64], [-2.47, 4.78, 45.89], [-5.77, 2.45, 44.92], [-3.76, 4.37, 44.92], [-3.44, 1.74, 44.2], [-6.09, 5.09, 44.19], [-4.76, 3.41, 43.37], [-2.12, 2.04, 43.31], [-2.7, 3.29, 42.46], [-6.83, 3.54, 42.46], [-4.54, 4.91, 41.85], [-4.99, 1.91, 41.85], [-2.47, 4.79, 40.96], [-4.41, 0.67, 40.99], [-3.1, 0.94, 40.09], [-5.72, 0.4, 40.09], [-6.08, 3.14, 39.45], [-3.45, 3.68, 39.45], [-2.12, 2.04, 38.58], [-4.76, 3.41, 38.55], [-5.35, 4.66, 37.7], [-4.18, 2.16, 37.7], [-6.47, 0.79, 37.07], [-2.34, 0.55, 37.07], [-4.41, 0.67, 36.18], [-2.47, 4.78, 36.21], [-5.74, 2.31, 35.32], [-3.79, 4.51, 35.32], [-3.43, 1.77, 34.68], [-6.1, 5.05, 34.68], [-4.76, 3.41, 33.81], [-2.12, 2.04, 33.78], [-2.69, 3.29, 32.92], [-6.85, 3.53, 32.93], [-4.54, 4.9, 32.3], [-4.98, 1.92, 32.32], [-2.44, 4.79, 31.41], [-4.39, 0.68, 31.46], [-3.05, 0.94, 30.59], [-5.73, 0.45, 30.56], [-6.1, 3.29, 30.12], [-3.41, 3.74, 29.92], [-2.2, 1.94, 28.97], [-4.79, 3.42, 29.19], [-5.37, 4.49, 28.14], [-4.38, 1.96, 28.57]], "largest_force_eV_per_A": 0.042}, "notes_on_the_results": {"warnings": ["The joined cell has rearranged, moving an atom of O in In₂Ge₂O₇ by 1.4 Å, and another search could end elsewhere."]}, "run_times": ["structure search with the learned potential PET-MAD and D3 (184 atoms): 659 s on 16 vCPUs (AMD EPYC).", "r²SCAN+rVV10 potentials and edges of a bulk crystal in our DFT code, 2 runs (11 to 12 atoms): 5 to 6 s each on 16 vCPUs (AMD EPYC).", "HSE06 band edges of a bulk crystal in our DFT code, 2 runs (11 to 12 atoms): 9 to 14 s each on 16 vCPUs (AMD EPYC, Intel Xeon).", "r²SCAN+rVV10 relaxation of a slab in our DFT code, 3 runs (88 to 184 atoms): 58 to 658 s each on 16 vCPUs (AMD EPYC, Intel Xeon).", "r²SCAN+rVV10 single point of a slab in our DFT code, 3 runs (88 to 184 atoms): 22 to 188 s each on 16 vCPUs (AMD EPYC)."]}